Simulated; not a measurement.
{"subject": "Diffusion of F along the coincidence interface of Cu(111) with bcc Ta(110)", "series": ["Solutes and the host's own atoms diffusing along the coincidence interface of Cu(111) with bcc Ta(110), in which the moving element changes", "Diffusion of F along interfaces of Cu (fcc), in which the liner or cap changes"], "method": "Plane-wave PAW r²SCAN, at a cutoff of 570 eV, with no spin–orbit coupling, zero-point energy, tunnelling or entropy. The periodic cell has 138 sites and one defect, 8.8 Å from its images. Its size is fixed, as are the atoms at its second interface, 14.7 Å away through the Cu and 9.3 Å on the other side. The perfect crystal's cell has 108 sites, and meshes that are about as dense. A learned potential proposed the defect's forms and the hops between them, some of several atoms at once, from 4.5 Å into the Cu, where heights are negative, to 1.0 Å beyond the interface. The guest wasn't tried on the sites of the Ta or inside that, where it may lie lower. An optimiser of ours then relaxed on r²SCAN's forces the forms that might be lowest, and the forms and saddles of the lowest routes, aiming at 0.03 eV/Å, on 5 k-points and with a Gaussian smearing of 0.25 eV. Those runs had no spin. It passed by those of the host's hops that the potential, corrected by the case's DFT results, put about 0.3 eV or more under their route's top. For some lesser hop it found only a path that stays under the route's top, and no saddle. Hops in which atoms pass from site to site in a ring round the cell were left out. Each relaxed hop was traced from end to end, in steps that move no atom by more than about 1 Å, so a short one may have no points but its ends and its top. No frequencies were calculated. Each energy is a single point on 31 k-points, with a search for lower electronic states, extrapolated from a smearing of 0.15 eV. There the program solves a few k-points and interpolates to the rest, and the search's trials take a coarser mesh. The other methods are such single points on r²SCAN's deciding structures, on 31 k-points, scaled to their own volume of Cu: PBEsol (510 eV, lengths × 0.9964) and RPBE (510 eV, lengths × 1.0269). Lengths, charges and moments are r²SCAN's. A route is a chain of hops that carries F on without end, at least partly along the named direction, and its migration barrier is its highest point over that defect's lowest form. A guest and its vacancy or extra atom travel together, within about half the cell's width, so routes on which they part are left out. Each activation energy counts from the lowest state in its own cell, so where the interface binds the mover it can have a higher one than the crystal and still carry more. An activation energy adds the cost of forming that defect from the lowest state of F in the same cell, with the host's atoms taken from or given to the perfect crystal.", "known_errors": "In random cases without a gap, a second search, twice as hard and on another potential, changed the easiest direction's value by 0.03 eV on average (2% of the mean value), and by over 0.1 eV in 4 of 32, and the other direction's by 0.02 eV on average (1% of the mean value), and by over 0.1 eV in 3 of 32. In tests, mostly of metals' grain boundaries, a new search in a cell of about twice the area changed the easiest direction's value by 0.15 eV on average (8% of the mean value), and by over 0.1 eV in 7 of 12, and the other direction's by 0.13 eV on average (6% of the mean value), and by over 0.1 eV in 3 of 11. One ordered boundary or interface at 0 K isn't a real one, which is more disordered and has many routes.", "lab_check": "This sort missed its lab check, of activation energies along wires' interfaces. Differences between liners or caps were off by 0.39 eV, or 128% of their measured size. Real liners and caps are often amorphous, and ours are crystals.", "clean_interface": {"method": "r²SCAN", "surface_cells_of_wire_and_partner": [14, 10], "angle_between_their_shortest_lattice_vectors_deg": 10.2, "wire_strain_percent": 0, "partner_principal_strains_percent": [3.1, -2.7], "wire_thickness_A": 14.7, "partner_thickness_A": 9.2, "wire_atoms_in_a_full_layer": 14, "wire_atoms_added_at_the_interface": 0, "wires_outer_layers": [{"atoms": 14, "spacing_from_the_partners_first_layer_A": 2.31}], "pairs_across_the_interface": {"Cu-Ta": {"shortest_A": 2.53, "within_3.62_A": {"pairs_per_nm2": 58.1, "mean_A": 2.99}}}, "work_of_separation_J_m2": 3.49, "work_of_parting_one_layer_within_the_wire_J_m2": 3.08, "found_by": "learned potentials' searches over translations and the number of the wire's atoms, with the lowest forms relaxed in r²SCAN. The orientation and termination were chosen, and the interface was kept sharp."}, "in_the_perfect_crystal": [{"defect": "F on a site", "searched": {"PET-MAD": {"starts": 5, "forms": 1}, "r²SCAN": {"forms": 1}}, "forms": [{"form": "A", "F": {"neighbours_A": {"Cu": [2.23, 2.36, 2.4, 2.41, 2.45, 2.55, 2.61, 2.7, 2.73, 2.75, 2.78, 2.89]}, "next_atom_beyond_those_A": 3.32, "Voronoi_volume_A3": 11.7, "from_the_nearest_Cu_site_A": 0.36, "Bader_charge_e": -0.75}, "over_the_lowest_form_eV": {"r²SCAN": 0.0}}], "lowest_form_over_the_lowest_state_of_F_here_eV": {"r²SCAN": 0.0, "PBEsol": 0.0, "RPBE": 0.0}}, {"defect": "F in place of Cu, with one Cu vacancy", "searched": {"PET-MAD": {"starts": 20, "forms": 7, "paths": 67}, "r²SCAN": {"forms": 2, "paths": 1, "further_tops_looked_at": 2}}, "forms": [{"form": "A", "F": {"neighbours_A": {"Cu": [2.17, 2.17, 2.18, 2.18]}, "next_atom_beyond_those_A": 2.86, "Voronoi_volume_A3": 13.8, "from_the_nearest_Cu_site_A": 1.26, "Bader_charge_e": -0.76}, "emptiest_Cu_site_before_it_was_emptied": {"neighbours_A": {"Cu": [2.53, 2.53, 2.53, 2.53, 2.53, 2.53, 2.53, 2.53, 2.53, 2.53, 2.53, 2.53]}, "next_atom_beyond_those_A": 3.58, "Voronoi_volume_A3": 11.4}, "nearest_atom_to_that_site_now_A": 1.27, "F_to_that_A": 1.27, "over_the_lowest_form_eV": {"r²SCAN": 0.0}}, {"form": "B", "F": {"neighbours_A": {"Cu": [2.22, 2.24, 2.35, 2.46, 2.48, 2.57, 2.65, 2.69, 2.7]}, "next_atom_beyond_those_A": 2.8, "Voronoi_volume_A3": 11.7, "from_the_nearest_Cu_site_A": 0.42, "Bader_charge_e": -0.76}, "emptiest_Cu_site_before_it_was_emptied": {"neighbours_A": {"Cu": [2.53, 2.53, 2.53, 2.53, 2.53, 2.53, 2.53, 2.53, 2.53, 2.53, 2.53, 2.53]}, "next_atom_beyond_those_A": 3.58, "Voronoi_volume_A3": 11.4}, "nearest_atom_to_that_site_now_A": 2.46, "F_to_that_A": 4.62, "over_the_lowest_form_eV": {"r²SCAN": 0.69}}], "lowest_form_over_the_lowest_state_of_F_here_eV": {"r²SCAN": 0.45, "PBEsol": 0.59, "RPBE": 0.4}, "main_hops": [{"hop": 1, "between_forms": ["A", "B"], "atoms_that_move_A": [["Cu", 2.44], ["F", 1.36]], "F_at_the_top": {"neighbours_A": {"Cu": [2.08, 2.16, 2.25, 2.45, 2.47, 2.63]}, "next_atom_beyond_those_A": 2.83, "Voronoi_volume_A3": 12.4, "Bader_charge_e": -0.76}, "top_over_its_two_ends_eV": {"r²SCAN": [1.04, 0.35]}, "top_over_the_lowest_form_eV": {"r²SCAN": 1.04}}], "lowest_route_in_any_direction": {"hops_in_a_repeat": 6, "repeat_A": 2.53, "highest_hop": 1, "migration_barrier_eV": {"r²SCAN": 1.04, "PBEsol": 1.06, "RPBE": 0.91}}}, {"defect": "F as an interstitial", "searched": {"PET-MAD": {"starts": 23, "forms": 2, "paths": 8}, "r²SCAN": {"forms": 2, "paths": 1}}, "forms": [{"form": "A", "F": {"neighbours_A": {"Cu": [2.05, 2.06, 2.06, 2.06, 2.06, 2.06]}, "next_atom_beyond_those_A": 3.12, "Voronoi_volume_A3": 8.6, "Bader_charge_e": -0.8}, "over_the_lowest_form_eV": {"r²SCAN": 0.0}}, {"form": "B", "F": {"neighbours_A": {"Cu": [1.92, 1.92, 1.93, 1.93]}, "next_atom_beyond_those_A": 2.99, "Voronoi_volume_A3": 9.8, "Bader_charge_e": -0.76}, "over_the_lowest_form_eV": {"r²SCAN": 0.01}}], "lowest_form_over_the_lowest_state_of_F_here_eV": {"r²SCAN": 0.9, "PBEsol": 1.0, "RPBE": 0.87}, "main_hops": [{"hop": 1, "between_forms": ["B", "A"], "atoms_that_move_A": [["F", 1.56]], "F_at_the_top": {"neighbours_A": {"Cu": [1.91, 1.92, 1.92]}, "next_atom_beyond_those_A": 2.33, "Voronoi_volume_A3": 9.3, "Bader_charge_e": -0.78}, "top_over_its_two_ends_eV": {"r²SCAN": [0.2, 0.21]}, "top_over_the_lowest_form_eV": {"r²SCAN": 0.21}}], "lowest_route_in_any_direction": {"hops_in_a_repeat": 2, "repeat_A": 2.53, "highest_hop": 1, "migration_barrier_eV": {"r²SCAN": 0.21, "PBEsol": 0.21, "RPBE": 0.16}}}], "at_the_interface": [{"defect": "F on a site", "searched": {"PET-MAD": {"starts": 44, "forms": 27}, "r²SCAN": {"forms": 7}}, "forms": [{"form": "A", "F": {"height_A": -0.16, "neighbours_A": {"Ta": [2.12, 2.15, 2.45], "Cu": [2.34, 2.57, 2.61, 2.77]}, "next_atom_beyond_those_A": 3.22, "Voronoi_volume_A3": 13.1, "from_the_nearest_Cu_site_A": 1.2, "Bader_charge_e": -0.82}, "over_the_lowest_form_eV": {"r²SCAN": 0.0}}, {"form": "B", "F": {"height_A": -0.14, "neighbours_A": {"Ta": [2.14, 2.17, 2.37], "Cu": [2.39, 2.47]}, "next_atom_beyond_those_A": 2.75, "Voronoi_volume_A3": 13.3, "from_the_nearest_Cu_site_A": 1.07, "Bader_charge_e": -0.82}, "over_the_lowest_form_eV": {"r²SCAN": 0.01}}, {"form": "C", "F": {"height_A": -0.17, "neighbours_A": {"Ta": [2.12, 2.15, 2.48], "Cu": [2.32, 2.59, 2.63]}, "next_atom_beyond_those_A": 2.81, "Voronoi_volume_A3": 13.3, "from_the_nearest_Cu_site_A": 1.15, "Bader_charge_e": -0.82}, "over_the_lowest_form_eV": {"r²SCAN": 0.03}}], "lowest_form_over_the_lowest_state_of_F_here_eV": {"r²SCAN": 0.32, "PBEsol": 0.4, "RPBE": 0.29}}, {"defect": "F in place of Cu, with one Cu vacancy", "searched": {"PET-MAD": {"starts": 292, "forms": 154, "paths": 221}, "r²SCAN": {"forms": 15, "paths": 7, "further_tops_looked_at": 11}}, "forms": [{"form": "A", "F": {"height_A": -0.58, "neighbours_A": {"Ta": [2.15, 2.15], "Cu": [2.28, 2.31]}, "next_atom_beyond_those_A": 2.78, "Voronoi_volume_A3": 14.3, "from_the_nearest_Cu_site_A": 1.45, "Bader_charge_e": -0.81}, "emptiest_Cu_site_before_it_was_emptied": {"height_A": -1.41, "neighbours_A": {"Cu": [2.42, 2.44, 2.44, 2.45, 2.47, 2.48, 2.49, 2.5, 2.63], "Ta": [2.54]}, "next_atom_beyond_those_A": 3.35, "Voronoi_volume_A3": 11.9}, "nearest_atom_to_that_site_now_A": 1.55, "F_to_that_A": 1.55, "over_the_lowest_form_eV": {"r²SCAN": 0.0}}, {"form": "B", "F": {"height_A": -0.24, "neighbours_A": {"Ta": [2.17, 2.22, 2.28], "Cu": [2.55, 2.55]}, "next_atom_beyond_those_A": 2.98, "Voronoi_volume_A3": 14.8, "from_the_nearest_Cu_site_A": 1.24, "Bader_charge_e": -0.82}, "emptiest_Cu_site_before_it_was_emptied": {"height_A": -1.41, "neighbours_A": {"Cu": [2.41, 2.42, 2.43, 2.45, 2.46, 2.49, 2.5, 2.53, 2.62], "Ta": [2.53]}, "next_atom_beyond_those_A": 3.44, "Voronoi_volume_A3": 11.8}, "nearest_atom_to_that_site_now_A": 2.0, "F_to_that_A": 2.0, "over_the_lowest_form_eV": {"r²SCAN": 0.2}}, {"form": "C", "F": {"height_A": -0.25, "neighbours_A": {"Ta": [2.17, 2.17, 2.41], "Cu": [2.28, 2.7]}, "next_atom_beyond_those_A": 3.15, "Voronoi_volume_A3": 15.1, "from_the_nearest_Cu_site_A": 1.47, "Bader_charge_e": -0.82}, "emptiest_Cu_site_before_it_was_emptied": {"height_A": -1.41, "neighbours_A": {"Cu": [2.41, 2.42, 2.43, 2.45, 2.46, 2.49, 2.5, 2.53, 2.62], "Ta": [2.53]}, "next_atom_beyond_those_A": 3.44, "Voronoi_volume_A3": 11.8}, "nearest_atom_to_that_site_now_A": 1.74, "F_to_that_A": 1.74, "over_the_lowest_form_eV": {"r²SCAN": 0.47}}], "lowest_form_over_the_lowest_state_of_F_here_eV": {"r²SCAN": 0.1, "PBEsol": 0.27, "RPBE": 0.19}, "main_hops": [{"hop": 1, "between_forms": ["C", "B"], "atoms_that_move_A": [["Cu", 2.83], ["F", 1.68]], "F_at_the_top": {"height_A": -0.1, "neighbours_A": {"Cu": [2.09, 2.35], "Ta": [2.13, 2.22, 2.29]}, "next_atom_beyond_those_A": 2.91, "Voronoi_volume_A3": 12.5, "Bader_charge_e": -0.83}, "top_over_its_two_ends_eV": {"r²SCAN": [1.09, 1.37]}, "top_over_the_lowest_form_eV": {"r²SCAN": 1.57}}], "lowest_route_along_[-101]": {"hops_in_a_repeat": 10, "repeat_A": {"[-101]": 7.58, "[1-21]": 4.38}, "highest_hop": 1, "migration_barrier_eV": {"r²SCAN": 1.57, "PBEsol": 1.58, "RPBE": 1.37}}, "lowest_route_along_[1-21]": {"hops_in_a_repeat": 10, "repeat_A": {"[-101]": 7.58, "[1-21]": 4.38}, "highest_hop": 1, "migration_barrier_eV": {"r²SCAN": 1.57, "PBEsol": 1.58, "RPBE": 1.37}}}, {"defect": "F as an interstitial", "searched": {"PET-MAD": {"starts": 210, "forms": 79, "paths": 387}, "r²SCAN": {"forms": 20, "paths": 13, "further_tops_looked_at": 21}}, "forms": [{"form": "A", "F": {"height_A": 1.22, "neighbours_A": {"Ta": [2.12, 2.13, 2.25, 2.35, 2.36]}, "next_atom_beyond_those_A": 2.78, "Voronoi_volume_A3": 12.3, "Bader_charge_e": -0.87}, "over_the_lowest_form_eV": {"r²SCAN": 0.0}}, {"form": "B", "F": {"height_A": 1.22, "neighbours_A": {"Ta": [2.12, 2.13, 2.24, 2.36, 2.36]}, "next_atom_beyond_those_A": 2.79, "Voronoi_volume_A3": 12.3, "Bader_charge_e": -0.87}, "over_the_lowest_form_eV": {"r²SCAN": 0.0}}, {"form": "C", "F": {"height_A": 1.22, "neighbours_A": {"Ta": [2.12, 2.13, 2.23, 2.34, 2.37]}, "next_atom_beyond_those_A": 2.84, "Voronoi_volume_A3": 12.2, "Bader_charge_e": -0.87}, "over_the_lowest_form_eV": {"r²SCAN": 0.03}}, {"form": "D", "F": {"height_A": 0.14, "neighbours_A": {"Ta": [2.1, 2.21, 2.21], "Cu": [2.14, 2.36, 2.39]}, "next_atom_beyond_those_A": 3.02, "Voronoi_volume_A3": 11.3, "Bader_charge_e": -0.84}, "atoms_between_sites": ["Cu", "F"], "over_the_lowest_form_eV": {"r²SCAN": 0.64}}, {"form": "E", "F": {"height_A": 0.17, "neighbours_A": {"Cu": [2.05], "Ta": [2.08, 2.18, 2.19]}, "next_atom_beyond_those_A": 2.41, "Voronoi_volume_A3": 11.2, "Bader_charge_e": -0.84}, "atoms_between_sites": ["Cu", "F"], "host_atoms_well_off_their_sites": 1, "over_the_lowest_form_eV": {"r²SCAN": 0.93}}, {"form": "F", "F": {"height_A": 0.18, "neighbours_A": {"Ta": [2.12, 2.16, 2.2], "Cu": [2.14, 2.19, 2.41]}, "next_atom_beyond_those_A": 2.96, "Voronoi_volume_A3": 10.6, "Bader_charge_e": -0.85}, "over_the_lowest_form_eV": {"r²SCAN": 0.97}}], "lowest_form_over_the_lowest_state_of_F_here_eV": {"r²SCAN": 0.0, "PBEsol": 0.0, "RPBE": 0.0}, "main_hops": [{"hop": 1, "between_forms": ["D", "B"], "atoms_that_move_A": [["F", 2.49]], "F_at_the_top": {"height_A": -0.11, "neighbours_A": {"Ta": [2.08, 2.09], "Cu": [2.11, 2.11, 2.33]}, "next_atom_beyond_those_A": 2.77, "Voronoi_volume_A3": 11.4, "Bader_charge_e": -0.83}, "top_over_its_two_ends_eV": {"r²SCAN": [0.34, 0.98]}, "top_over_the_lowest_form_eV": {"r²SCAN": 0.98}}, {"hop": 2, "between_forms": ["A", "B"], "atoms_that_move_A": [["F", 2.68]], "F_at_the_top": {"height_A": 1.84, "neighbours_A": {"Ta": [2.08, 2.08, 2.21, 2.22]}, "next_atom_beyond_those_A": 3.04, "Voronoi_volume_A3": 13.5, "Bader_charge_e": -0.87}, "top_over_its_two_ends_eV": {"r²SCAN": [1.13, 1.12]}, "top_over_the_lowest_form_eV": {"r²SCAN": 1.13}}, {"hop": 3, "between_forms": ["D", "E"], "atoms_that_move_A": [["F", 2.8]], "F_at_the_top": {"height_A": -0.11, "neighbours_A": {"Cu": [2.05, 2.19, 2.42], "Ta": [2.06, 2.1]}, "next_atom_beyond_those_A": 2.68, "Voronoi_volume_A3": 11.4, "Bader_charge_e": -0.83}, "top_over_its_two_ends_eV": {"r²SCAN": [0.63, 0.35]}, "top_over_the_lowest_form_eV": {"r²SCAN": 1.28}}, {"hop": 4, "between_forms": ["F", "A"], "atoms_that_move_A": [["F", 2.76]], "F_at_the_top": {"height_A": -0.04, "neighbours_A": {"Cu": [1.98, 2.17], "Ta": [2.05, 2.08]}, "next_atom_beyond_those_A": 2.48, "Voronoi_volume_A3": 11.1, "Bader_charge_e": -0.83}, "top_over_its_two_ends_eV": {"r²SCAN": [0.36, 1.33]}, "top_over_the_lowest_form_eV": {"r²SCAN": 1.33}}], "lowest_route_along_[-101]": {"hops_in_a_repeat": 5, "repeat_A": {"[-101]": 2.53, "[1-21]": 8.76}, "highest_hop": 4, "migration_barrier_eV": {"r²SCAN": 1.33, "PBEsol": 1.39, "RPBE": 1.09}}, "lowest_route_along_[1-21]": {"hops_in_a_repeat": 5, "repeat_A": {"[-101]": 2.53, "[1-21]": 8.76}, "highest_hop": 4, "migration_barrier_eV": {"r²SCAN": 1.33, "PBEsol": 1.39, "RPBE": 1.09}}}], "result": {"in the perfect crystal": {"carried_in_r²SCAN_by": "F as an interstitial", "activation_energy_eV": {"r²SCAN": 1.11, "PBEsol": 1.21, "RPBE": 1.04}}, "along [-101]": {"carried_in_r²SCAN_by": "F as an interstitial", "activation_energy_eV": {"r²SCAN": 1.33, "PBEsol": 1.39, "RPBE": 1.09}}, "along [1-21]": {"carried_in_r²SCAN_by": "F as an interstitial", "activation_energy_eV": {"r²SCAN": 1.33, "PBEsol": 1.39, "RPBE": 1.09}}, "segregation_energy_eV_negative_if_bound": {"r²SCAN": -1.65, "PBEsol": -1.68, "RPBE": -1.52}, "easiest_top_over_the_lowest_state_in_the_perfect_crystal_eV": {"r²SCAN": -0.31, "PBEsol": -0.29, "RPBE": -0.43}, "easiest_direction_less_the_perfect_crystal_eV": {"r²SCAN": 0.23, "PBEsol": 0.18, "RPBE": 0.05}, "agreement": "In r²SCAN and PBEsol the activation energy is higher along the interface. In RPBE the difference is within 0.05 eV of zero. They span 0.18 eV, or 78% of the largest.", "with_the_segregation_energy_counted": {"about": "That difference plus the segregation energy is the change in the activation energy of the flux of F, while it's dilute and in equilibrium with the perfect crystal. A strongly bound one soon fills its sites, and then gains less.", "easiest_direction_less_the_perfect_crystal_eV": {"r²SCAN": -1.42, "PBEsol": -1.5, "RPBE": -1.47}, "agreement": "The methods agree on the sign. In r²SCAN, PBEsol and RPBE that flux has a lower activation energy along the interface. They span 0.08 eV, or 5% of the largest."}, "log10_rates": {"about": "The common logarithm of (kT/h) exp(−E/kT), per second, with that activation energy as E. The prefactor is assumed, and entropies and correlation are left out, so it may be off by a few powers of ten.", "at_100_C": {"easiest direction": {"r²SCAN": -5.1, "PBEsol": -5.9, "RPBE": -1.8, "spread": 4.1}, "perfect crystal": {"r²SCAN": -2.1, "PBEsol": -3.5, "RPBE": -1.2, "spread": 2.3}}, "at_400_C": {"easiest direction": {"r²SCAN": 3.2, "PBEsol": 2.7, "RPBE": 5.0, "spread": 2.3}, "perfect crystal": {"r²SCAN": 4.8, "PBEsol": 4.1, "RPBE": 5.4, "spread": 1.3}}}}, "structures": {"of": "F as an interstitial, at the interface, relaxed in r²SCAN", "cell_A": [[7.5846, 4.379, 0.0], [-2.5282, 8.7579, 0.0], [0.9129, 1.7468, 23.9855]], "interface_at_z_A": 11.99, "symbols": "Cu Cu Cu Cu Cu Cu Cu Cu Cu Cu Cu Cu Cu Cu Ta Ta Ta Ta Ta Ta Ta Ta Ta Ta Cu Cu Cu Cu Cu Cu Cu Cu Cu Cu Cu Cu Cu Cu Cu Cu Cu Cu Cu Cu Cu Cu Cu Cu Cu Cu Cu Cu Cu Cu Cu Cu Cu Cu Cu Cu Cu Cu Cu Cu Cu Cu Cu Cu Cu Cu Cu Cu Cu Cu Cu Cu Cu Cu Cu Cu Cu Cu Cu Cu Cu Cu Cu Cu Cu Cu Cu Cu Cu Cu Cu Cu Cu Cu Cu Cu Cu Cu Cu Cu Cu Cu Cu Cu Ta Ta Ta Ta Ta Ta Ta Ta Ta Ta Ta Ta Ta Ta Ta Ta Ta Ta Ta Ta Ta Ta Ta Ta Ta Ta Ta Ta Ta Ta F", "lowest_form_A": [[4.9, 8.84, 22.41], [6.29, 11.15, 22.4], [5.03, 13.2, 22.3], [6.22, 6.82, 22.32], [1.11, 6.77, 22.62], [0.08, 9.01, 22.3], [1.11, 2.26, 22.24], [7.39, 9.02, 22.46], [2.48, 8.84, 22.6], [1.38, 11.19, 22.22], [2.27, 4.45, 22.22], [3.82, 10.99, 22.42], [5.09, 4.63, 22.24], [3.55, 6.62, 22.31], [3.62, 4.77, 20.0], [0.04, 10.9, 20.0], [2.33, 9.19, 20.1], [1.36, 6.51, 20.11], [0.34, 3.87, 20.05], [6.9, 5.65, 20.02], [3.34, 11.82, 20.03], [-0.98, 8.27, 20.04], [5.62, 10.02, 20.08], [4.63, 7.39, 20.05], [5.36, 6.42, 0.5], [-0.98, 4.24, 0.6], [5.41, 10.85, 0.44], [6.64, 4.24, 0.39], [1.57, 4.22, 0.5], [0.3, 6.46, 0.6], [-0.92, 8.68, 0.36], [0.3, 2.05, 0.41], [2.85, 6.39, 0.55], [1.58, 8.65, 0.5], [2.86, 2.1, 0.33], [4.13, 8.6, 0.51], [2.86, 10.82, 0.41], [4.11, 4.26, 0.4], [6.7, 5.71, 2.5], [0.36, 3.51, 2.55], [-0.93, 5.72, 2.6], [5.44, 12.3, 2.47], [2.91, 3.53, 2.49], [1.61, 5.7, 2.59], [0.35, 7.93, 2.56], [1.65, 1.36, 2.45], [4.15, 5.7, 2.55], [2.87, 7.9, 2.56], [1.63, 10.12, 2.49], [5.39, 7.88, 2.59], [4.15, 10.1, 2.51], [5.44, 3.54, 2.47], [1.64, 7.17, 4.63], [2.92, 9.36, 4.58], [4.21, 2.82, 4.54], [2.92, 4.99, 4.6], [5.43, 9.36, 4.63], [4.21, 11.56, 4.54], [5.47, 4.99, 4.56], [4.16, 7.16, 4.63], [-0.87, 7.18, 4.61], [0.43, 0.62, 4.52], [6.71, 7.17, 4.6], [0.42, 9.38, 4.57], [1.68, 2.81, 4.55], [0.37, 4.98, 4.63], [2.94, 6.44, 6.71], [4.2, 8.61, 6.7], [2.98, 10.82, 6.6], [4.24, 4.28, 6.61], [6.73, 8.63, 6.7], [5.48, 10.81, 6.67], [6.8, 4.27, 6.56], [5.48, 6.45, 6.66], [0.42, 6.44, 6.71], [-0.8, 8.65, 6.63], [0.46, 2.09, 6.59], [1.71, 8.62, 6.66], [2.99, 2.09, 6.6], [1.69, 4.27, 6.64], [4.27, 5.74, 8.75], [5.53, 7.91, 8.79], [4.24, 10.04, 8.73], [3.05, 12.3, 8.56], [0.48, 3.54, 8.7], [-0.81, 5.72, 8.79], [5.55, 12.29, 8.65], [6.83, 5.74, 8.6], [1.73, 5.7, 8.8], [0.47, 7.92, 8.74], [1.74, 1.39, 8.66], [2.99, 7.86, 8.83], [1.74, 10.09, 8.64], [3.0, 3.57, 8.66], [5.69, 4.97, 10.63], [6.93, 7.1, 10.75], [5.55, 9.44, 10.94], [4.28, 11.5, 10.66], [1.86, 2.89, 10.8], [0.46, 4.92, 10.84], [-0.78, 7.25, 10.83], [5.57, 13.72, 10.71], [3.19, 5.05, 10.94], [1.66, 7.1, 10.9], [0.44, 9.51, 10.71], [4.41, 7.24, 10.96], [2.85, 9.31, 10.89], [1.85, 11.63, 10.53], [6.15, 7.83, 13.12], [5.13, 5.29, 13.13], [5.3, 12.28, 13.04], [4.0, 9.55, 13.21], [2.98, 6.99, 13.17], [1.87, 4.42, 13.15], [0.88, 1.77, 13.07], [1.2, 11.21, 12.96], [0.64, 8.57, 13.11], [-0.37, 6.0, 13.16], [0.26, 3.9, 15.46], [6.86, 5.64, 15.4], [-0.96, 8.26, 15.46], [5.58, 10.03, 15.48], [4.58, 7.4, 15.46], [3.56, 4.77, 15.43], [0.0, 10.9, 15.42], [3.31, 11.78, 15.46], [2.29, 9.15, 15.45], [1.31, 6.52, 15.48], [1.95, 4.34, 17.75], [0.93, 1.71, 17.72], [0.68, 8.71, 17.77], [-0.34, 6.08, 17.81], [6.23, 7.84, 17.77], [5.23, 5.2, 17.72], [1.68, 11.34, 17.73], [4.98, 12.22, 17.76], [3.96, 9.6, 17.79], [2.95, 6.97, 17.79], [3.24, 11.78, 13.22]], "top_of_the_easiest_route_A": [[4.9, 8.84, 22.41], [6.29, 11.15, 22.4], [5.03, 13.2, 22.3], [6.22, 6.82, 22.32], [1.11, 6.77, 22.62], [0.08, 9.01, 22.3], [1.11, 2.26, 22.24], [7.39, 9.02, 22.46], [2.48, 8.84, 22.6], [1.38, 11.19, 22.22], [2.27, 4.45, 22.22], [3.82, 10.99, 22.42], [5.09, 4.63, 22.24], [3.55, 6.62, 22.31], [3.62, 4.77, 20.0], [0.04, 10.9, 20.0], [2.33, 9.19, 20.1], [1.36, 6.51, 20.11], [0.34, 3.87, 20.05], [6.9, 5.65, 20.02], [3.34, 11.82, 20.03], [-0.98, 8.27, 20.04], [5.62, 10.02, 20.08], [4.63, 7.39, 20.05], [5.35, 6.46, 0.5], [-0.99, 4.28, 0.59], [5.4, 10.88, 0.44], [6.63, 4.28, 0.38], [1.56, 4.26, 0.5], [0.29, 6.5, 0.6], [-0.92, 8.72, 0.35], [0.29, 2.09, 0.41], [2.85, 6.43, 0.55], [1.58, 8.69, 0.5], [2.85, 2.13, 0.32], [4.12, 8.64, 0.5], [2.85, 10.86, 0.4], [4.11, 4.29, 0.39], [6.69, 5.78, 2.49], [0.35, 3.58, 2.55], [-0.95, 5.78, 2.59], [5.42, 12.37, 2.46], [2.9, 3.6, 2.48], [1.59, 5.77, 2.58], [0.34, 8.0, 2.55], [1.64, 1.42, 2.44], [4.14, 5.77, 2.54], [2.86, 7.96, 2.56], [1.62, 10.18, 2.48], [5.38, 7.95, 2.59], [4.14, 10.16, 2.5], [5.42, 3.6, 2.46], [1.62, 7.27, 4.62], [2.91, 9.46, 4.58], [4.2, 2.91, 4.53], [2.9, 5.09, 4.58], [5.41, 9.45, 4.62], [4.19, 11.65, 4.53], [5.46, 5.09, 4.54], [4.15, 7.26, 4.62], [-0.89, 7.28, 4.6], [0.42, 0.72, 4.51], [6.7, 7.27, 4.59], [0.4, 9.48, 4.56], [1.67, 2.9, 4.55], [0.36, 5.08, 4.62], [2.91, 6.58, 6.67], [4.19, 8.74, 6.7], [2.96, 10.94, 6.6], [4.2, 4.41, 6.57], [6.71, 8.76, 6.68], [5.46, 10.93, 6.65], [6.77, 4.39, 6.54], [5.46, 6.56, 6.63], [0.39, 6.58, 6.7], [-0.82, 8.78, 6.6], [0.45, 2.21, 6.58], [1.68, 8.77, 6.67], [2.98, 2.21, 6.61], [1.67, 4.4, 6.62], [4.21, 5.9, 8.69], [5.51, 8.02, 8.76], [4.24, 10.19, 8.75], [2.94, 12.49, 8.51], [0.47, 3.69, 8.67], [-0.82, 5.88, 8.78], [5.55, 12.44, 8.6], [6.82, 5.88, 8.59], [1.71, 5.87, 8.75], [0.46, 8.09, 8.74], [1.73, 1.52, 8.66], [2.97, 8.04, 8.81], [1.73, 10.28, 8.71], [2.96, 3.72, 8.65], [5.59, 5.3, 10.6], [6.98, 7.27, 10.75], [5.75, 9.36, 10.83], [4.13, 11.96, 10.43], [1.82, 3.01, 10.76], [0.56, 5.11, 10.84], [-0.78, 7.41, 10.86], [5.54, 13.87, 10.71], [3.09, 5.22, 10.87], [1.65, 7.27, 10.87], [0.38, 9.67, 10.79], [4.33, 7.4, 10.98], [2.73, 9.42, 10.89], [1.76, 11.87, 10.65], [6.16, 7.73, 13.16], [5.11, 5.08, 13.09], [5.03, 12.33, 13.22], [3.94, 9.37, 13.34], [2.92, 6.85, 13.17], [1.93, 4.29, 13.14], [0.97, 1.73, 13.08], [1.56, 11.19, 13.13], [0.63, 8.57, 13.15], [-0.33, 5.97, 13.2], [0.28, 3.85, 15.45], [6.86, 5.6, 15.38], [-0.96, 8.24, 15.47], [5.6, 9.97, 15.49], [4.58, 7.32, 15.48], [3.58, 4.7, 15.44], [0.03, 10.85, 15.44], [3.32, 11.72, 15.41], [2.28, 9.07, 15.5], [1.29, 6.45, 15.48], [1.95, 4.31, 17.75], [0.94, 1.69, 17.72], [0.68, 8.68, 17.78], [-0.33, 6.05, 17.81], [6.24, 7.8, 17.77], [5.23, 5.19, 17.73], [1.69, 11.32, 17.74], [4.98, 12.2, 17.76], [3.97, 9.57, 17.81], [2.95, 6.94, 17.79], [4.52, 10.76, 11.95]]}, "run_times": ["search for forms and paths on the learned potential PET-MAD, 30 runs (107 to 139 atoms): 2 to 3,248 s each on 8 vCPUs (AMD EPYC, Intel Xeon).", "search for forms and paths on the learned potential PET-MAD, 2 runs (137 to 139 atoms): 3,622 to 3,807 s each on 16 vCPUs (AMD EPYC, Intel Xeon).", "force constants on the learned potential PET-MAD, from which DFT's optimiser starts, 22 runs (137 to 139 atoms): 47 to 248 s each on 8 vCPUs (AMD EPYC, Intel Xeon).", "r²SCAN relaxations of forms, paths and saddles in the DFT code, 29 runs (137 to 139 atoms): 11 to 314 s each on one H100.", "r²SCAN single point, with a search for lower electronic states, in the DFT code, 25 runs (107 to 139 atoms): 37 to 87 s each on one H100.", "PBEsol stresses of the perfect crystal, for its lattice, in the DFT code (1 atoms): 4 s on 16 vCPUs (AMD EPYC).", "PBEsol single point, with a search for lower electronic states, in the DFT code, 15 runs (107 to 139 atoms): 23 to 42 s each on one H100.", "RPBE stresses of the perfect crystal, for its lattice, in the DFT code (1 atoms): 5 s on 16 vCPUs (AMD EPYC).", "RPBE single point, with a search for lower electronic states, in the DFT code, 15 runs (107 to 139 atoms): 25 to 42 s each on one H100.", "r²SCAN relaxations of forms, paths and saddles in the DFT code, 7 runs (107 to 109 atoms): 217 to 659 s each on 8 vCPUs (AMD EPYC 9755, Intel Xeon).", "r²SCAN single point, with a search for lower electronic states, in the DFT code (108 atoms): 474 s on 16 vCPUs (AMD EPYC).", "PBEsol single point, with a search for lower electronic states, in the DFT code (108 atoms): 281 s on 16 vCPUs (AMD EPYC).", "RPBE single point, with a search for lower electronic states, in the DFT code (108 atoms): 298 s on 16 vCPUs (AMD EPYC)."]}